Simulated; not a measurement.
{"series": "Adsorption of the radicals CH3, NH2, OH and F on Si(100)-(2×1), with one F on each dimer atom", "what_changes": "the element", "about": "These values are gathered from the members' own records, and the series may have further members that aren't given here. A pair of members is compared in the methods that have both. The methods disagree on it if two put it in opposite orders, each by more than any stated margin, and it's otherwise too close to tell if one is within that margin. Signs are counted likewise. A percentage is null where the mean size is within the margin. Agreement between methods doesn't show that they're right.", "quantities": [{"quantity": "adsorption energy, in eV", "methods_and_checks": ["Plane-wave PAW DFT, with one adsorbate in a periodic slab's cell. A learned potential proposed the poses, r²SCAN+rVV10 relaxed the best, and the other functionals took its lowest structure, which they relaxed again on metals and left as it was elsewhere, so another form may be lower in them. Each value is for the lowest structure found in which the adsorbate stays whole, counted from the clean slab and the free adsorbate, and is negative for binding. A member that reacted in every start, or in effect in its lowest structure, is missing. Reactions weren't searched for and no barrier was calculated, so a member with no remark on a lower product may be only metastable too. Members can also differ in their cell, as each one's coverage shows, and unlike surfaces in their slab's thickness and in how fully they're ended."], "members": [{"member": "NH2", "note": "0.8 per nm²; N bonded to the surface's Si at 1.70 Å, with 1 Si–Si and 1 Si–F bonds of the slab opened; the search also met a lower product of a reaction, at -2.93 eV in r²SCAN+rVV10; that product may have a partly filled band, so its energy may depend more than usual on the coverage; its class is unchecked against measurements; its own record has a doubt", "r²SCAN+rVV10": -2.46, "rev-vdW-DF2": -2.5, "RPBE-D3": -2.26, "HSE06-D3": -2.45, "ωB97M-V": -2.51}, {"member": "OH", "note": "0.8 per nm²; O bonded to the surface's Si at 1.63 Å, with 1 Si–Si bond of the slab opened, reaching below the outermost atoms; the search also met a lower product of a reaction, at -3.33 eV in r²SCAN+rVV10; that product may have a partly filled band, so its energy may depend more than usual on the coverage; its class is unchecked against measurements; its own record has a doubt", "r²SCAN+rVV10": -3.07, "rev-vdW-DF2": -3.09, "RPBE-D3": -2.81, "HSE06-D3": -2.92, "ωB97M-V": -3.06}, {"member": "F", "note": "0.8 per nm²; F bonded to the surface's Si at 1.59 Å, with 1 Si–Si bond of the slab opened; its class is unchecked against measurements", "r²SCAN+rVV10": -4.07, "rev-vdW-DF2": -4.13, "RPBE-D3": -3.81, "HSE06-D3": -3.81, "ωB97M-V": -3.95}], "agreement": {"margin": 0.05, "all methods": {"on_each_member's_sign": {"agree": 3, "disagree": 0}, "on_each_pair's_order": {"agree": 3, "disagree": 0}}, "rev-vdW-DF2 against r²SCAN+rVV10": {"on_each_member's_sign": {"agree": 3, "disagree": 0}, "on_each_pair's_order": {"agree": 3, "disagree": 0}, "mean_difference": -0.04, "mean_absolute_difference_as_percent_of_the_mean_size": 1.2, "mean_absolute_difference_in_changes_between_members_as_percent_of_their_mean_size": 2.5}, "RPBE-D3 against r²SCAN+rVV10": {"on_each_member's_sign": {"agree": 3, "disagree": 0}, "on_each_pair's_order": {"agree": 3, "disagree": 0}, "mean_difference": 0.24, "mean_absolute_difference_as_percent_of_the_mean_size": 7.5, "mean_absolute_difference_in_changes_between_members_as_percent_of_their_mean_size": 3.7}, "HSE06-D3 against r²SCAN+rVV10": {"on_each_member's_sign": {"agree": 3, "disagree": 0}, "on_each_pair's_order": {"agree": 3, "disagree": 0}, "mean_difference": 0.14, "mean_absolute_difference_as_percent_of_the_mean_size": 4.4, "mean_absolute_difference_in_changes_between_members_as_percent_of_their_mean_size": 15.5}, "ωB97M-V against r²SCAN+rVV10": {"on_each_member's_sign": {"agree": 3, "disagree": 0}, "on_each_pair's_order": {"agree": 3, "disagree": 0}, "mean_difference": 0.0267, "mean_absolute_difference_as_percent_of_the_mean_size": 1.9, "mean_absolute_difference_in_changes_between_members_as_percent_of_their_mean_size": 10.6}}}]}